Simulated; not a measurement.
{"reaction": "Rh(EtCp)(CO)2 + Br → Rh(cyclo[C(CH2CH2)CHCHCHCH])(CO)2 + HBr", "what": "Abstraction in the gas: Br takes H from C.", "abbreviations": {"EtCp": "ethylcyclopentadienyl, C7H9"}, "about": "One reaction of two uncharged molecules in the gas. The first is a precursor for atomic layer or chemical vapour deposition, a fragment of one or the product of its earlier exchanges, and the other a co-reactant, etchant, by-product or radical that it may meet. Such reactions run where doses overlap, and are only analogues of those on a surface. The reaction was listed by rule, so the same pair may react faster in another way, and its molecules may never have been made. Each is taken as a monomer, though some, such as BH3 and many of Al's, dimerise. Formulas show which atoms are joined, and no multiple bonds.", "method": {"program": "PySCF 2.15.1, in Gaussian basis sets with density fitting. Elements beyond Kr have scalar-relativistic core potentials, and lighter ones no relativity.", "search": "The learned potential OrbMol-v2 searched each molecule's shapes, conformers and spins. It sought the path from random guesses with the bonds half made, and by drawing the free molecules together, and followed each saddle down on both sides. Isomers of one complex are taken to interconvert freely.", "structures": "The lowest few forms of each molecule and the lowest path's saddles were relaxed in ωB97X-D3(BJ), in def2-TZVP with def2-SVP on C and H. So were that path's intermediates, and the reactants' complex and the deepest one where the potential binds them by over 34 kJ/mol, in one whole spin. That functional also gave the harmonic vibrations (by finite differences), the dipoles, the Mayer bond orders and the Hirshfeld charges, whose free atoms are spherical, spin-restricted Hartree–Fock ones.", "energies": "Single points on those structures in def2-TZVPD, with no counterpoise correction. ωB97M-V is the main method, and each molecule has the spin that is lowest in it. Open shells are unrestricted, and so is a singlet saddle, pair's complex or molecule with a partly filled d shell, where ωB97X-D3(BJ) finds that lower. Those states were tested for stability only in that functional, from which the others start. The d⁰ molecules of Cr, Ru and Os were tested too, unless a doubt says otherwise, but are taken as open shells only where all four functionals prefer that by 8 kJ/mol or more, since exact exchange favours it. Other singlet molecules are restricted and untested. r²SCAN has no exact exchange, and usually puts barriers too low. Spin–orbit coupling is left out, but for the levels of free O, OH and halogen atoms, which are from separate first-order PBE0 runs in our DFT code.", "thermal_terms": "Ideal gases at 1 bar, of rigid rotors with unscaled harmonic vibrations, each in one conformer. The entropy of modes under about 100 cm⁻¹ is damped by Grimme's formula. All the methods share these terms.", "rates": "Transition-state theory from the free reactants over each saddle, with Eckart's tunnelling. That is in series with their meeting, as hard spheres 5 Å across, and with the products' parting, by detailed balance with such a meeting (or for a single product, with its falling apart at kT/h). They're forward rates, in the limit of high pressure, with any complex in a steady state. An error of 10 kJ/mol changes one eightfold at 300 °C. The shared entropies' error can be tenfold too, and isn't in the spread."}, "known_errors": ["Against measurements on small molecules, ωB97M-V missed three of our five marks. Its reaction enthalpies are off by 7 kJ/mol on average (8%) in 27 cases with no transition metal, which passed, and by 20 (24%) in 14 with one, which missed. Its 16 rates of abstraction are off threefold on average, which passed. Its 12 other rates are off twentyfold, and their changes between like cases by 106%, which missed. The worst are its only two of transition metals: Ti(NMe2)4 with NH3 is ten million times too slow, for no known reason, and Fe(CO)4 with H2, which changes spin, 20,000 times too fast. Its 20 activation energies are off by 7 kJ/mol (42%), which missed. In that order CCSD(T), which lacks that Ti case, is off by 6%, 16%, elevenfold, eightfold and 21%. Four more cases have no calculated rate. Nearly all the rates are of silanes and germanes, and none is of Mo, W, Ru, Rh or Ir, nor of an exchange between centres, a silylation, an addition to an oxo or a transfer of O.", "In 47 random cases with a rate, most of them small, a separate search from other random starts gave one over ten times higher in 1 (2%), by 300,000 times, and over ten times lower in 2.", "DFT refines only the potential's lowest saddle for a stage, unless that fails. "], "molecules": {"Rh(EtCp)(CO)2": {"spin": "singlet", "reacting_bonds": ["C–H 1.10 Å, order 0.97"], "charges_e": ["Rh +0.21", "C -0.12"], "dipole_D": 2.66, "symmetry_number": 1}, "Br": {"spin": "doublet", "dipole_D": 0.0, "symmetry_number": 1}, "Rh(cyclo[C(CH2CH2)CHCHCHCH])(CO)2": {"spin": "doublet", "charges_e": ["Rh +0.21"], "dipole_D": 2.63, "symmetry_number": 1}, "HBr": {"spin": "singlet", "reacting_bonds": ["Br–H 1.42 Å, order 0.99"], "charges_e": ["Br -0.10"], "dipole_D": 0.95, "symmetry_number": 1}}, "reaction_enthalpy_at_298_K_kJ_mol": {"ωB97M-V": 65.0, "PW6B95-D3(BJ)": 59.1, "PBE0-D3(BJ)": 51.5, "r²SCAN-D4": 37.5, "range": "27.5 kJ/mol, 52% of their mean size", "signs": "agree"}, "of_which_zero_point_kJ_mol": -23.9, "reaction_entropy_at_298_K_J_mol_K": 33.3, "ωB97M-V_reaction_free_energy_at_1_bar_kJ_mol": {"100 °C": 52.4, "200 °C": 48.6, "300 °C": 44.6, "400 °C": 40.5}, "paths": [{"whole_spin": "doublet", "tries": 176, "path": "The lowest that one search found. A lower one may exist.", "another_search": "Those tries were in two searches, and the other's path is 2.9 powers of ten slower at 300 °C in ωB97M-V.", "stages": [{"no_barrier": "On the potential the free products can fall together into the reactants' complex with no barrier. ωB97X-D3(BJ) single points at 20 places on that approach, from +6 to -206 kJ/mol over those molecules in their lowest spins, show none over 4 kJ/mol, though one between two of them wouldn't show, and that functional and basis tend to bind more than ωB97M-V does."}], "lowest_complexes_found": [{"what": "the reactants' complex", "enthalpy_over_the_free_reactants_at_298_K_kJ_mol": {"ωB97M-V": -112.9, "PW6B95-D3(BJ)": -116.6, "PBE0-D3(BJ)": -115.5, "r²SCAN-D4": -118.9, "range": "6.0 kJ/mol, 5% of their mean size", "signs": "agree"}, "entropy_at_298_K_J_mol_K": -123.5, "parting": ["C–H 1.10 Å, order 0.97"], "forming": ["Br–H 3.03 Å, order 0.00"], "other_bonds_between_the_two": ["Rh–Br 2.73 Å, order 0.67"], "charge_on_the_first_reactants_atoms_e": 0.4, "spin_on_them": 0.72}]}], "rates": {"caution": "Some of these results are doubtful; see the notes after them.", "no_saddle": "The methods enter only by the reaction's free energy, so their agreement says nothing of the rate's error.", "°C": [100, 200, 300, 400], "log10_rate_constant_cm3_per_molecule_and_s": {"ωB97M-V": [-16.9, -14.9, -13.5, -12.6], "PW6B95-D3(BJ)": [-16.1, -14.2, -13.0, -12.1], "PBE0-D3(BJ)": [-15.0, -13.4, -12.3, -11.5], "r²SCAN-D4": [-13.0, -11.8, -11.0, -10.5], "range": [3.9, 3.1, 2.5, 2.1]}, "ωB97M-V_log10_chance_per_collision": [-7.3, -5.4, -4.1, -3.1], "ωB97M-V_limited_at_300_°C_by": "the products' parting, so this is only a ceiling, and the need to line up can make the real rate far lower", "notes_on_the_results": {"caution": ["The other search's path has a saddle, whose enthalpy in ωB97M-V is +50 kJ/mol over the free reactants, and gives a log10 rate constant of -16.4 at 300 °C. The path here may go through as narrow a pass, whose entropy its ceiling leaves out, so the real rate may be as low as that."]}}, "doubts": ["Some of these results are doubtful; see the notes after them."], "notes_on_the_results": {"doubts": ["At 100 °C and 1 bar a complex's free energy in ωB97M-V is 66 kJ/mol under both the free reactants' and the products'. So once collisions have cooled it the pair can be held there, and the products may come far more slowly than this rate, which counts only free reactants.", "The other search's path has a saddle, whose enthalpy in ωB97M-V is +50 kJ/mol over the free reactants, and gives a log10 rate constant of -16.4 at 300 °C. The path here may go through as narrow a pass, whose entropy its ceiling leaves out, so the real rate may be as low as that."]}, "run_times": ["search over shapes, conformers and spins, with the learned potential OrbMol-v2, 3 runs (2 to 21 atoms): 14 to 160 s each on 4 vCPUs (AMD EPYC).", "ωB97X-D3(BJ) relaxations and vibrations, and single points in four functionals, in PySCF (21 atoms): 4,668 s on 8 vCPUs (AMD EPYC).", "ωB97X-D3(BJ) relaxations and vibrations, and single points in four functionals, in PySCF, 2 runs (1 to 2 atoms): 7 to 10 s each on 4 vCPUs (AMD EPYC).", "ωB97X-D3(BJ) relaxations and vibrations, and single points in four functionals, in PySCF (20 atoms): 4,355 s on 16 vCPUs (AMD EPYC).", "search for a reaction's path, with the learned potential OrbMol-v2, 2 runs (22 atoms): 671 to 772 s each on 16 vCPUs (AMD EPYC).", "ωB97X-D3(BJ) saddle search and vibrations, and single points in four functionals, in PySCF (22 atoms): 43,508 s on 16 vCPUs (AMD EPYC).", "ωB97X-D3(BJ) relaxation of a complex, its vibrations, and single points in four functionals, in PySCF, 2 runs (22 atoms): 5,365 to 6,904 s each on 16 vCPUs (AMD EPYC, Intel Xeon).", "ωB97X-D3(BJ) single points along a path, in PySCF (22 atoms): 3,147 s on 16 vCPUs (AMD EPYC)."]}